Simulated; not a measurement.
{"material": "P4₂/mnm MoO₂(100) on R-3 CaSnO₃(0001)", "family": "metals on semiconductors and insulators", "design": {"substrate": "CaSnO3 R-3", "film": "MoO2 P4_2/mnm", "fit": 1}, "method": "One abrupt interface between two stoichiometric slabs in vacuum, at 0 K, with the film strained to the substrate. Indices are on the axes of each space group's standard setting. Each crystal was relaxed beforehand in r²SCAN+rVV10 in VASP. The learned potential PET-MAD ranked its faces and endings, and with D3 chose the arrangement, and but for magnetic metals and some other magnets set the film's thinning and inner displacements and each slab's far face, which DFT holds as they are. r²SCAN+rVV10 in our DFT code (PAW, 480 eV, dipole correction) relaxed up to 6 Å on each side of the interface, and the same atoms of each slab alone, for up to three pairs of endings. The values are those of the pair with the highest work of separation less the cost of its two cuts, which is the potential's less what the bare slabs gain in DFT. Band edges are those of the unstrained bulk crystals in HSE06, plus any spin–orbit shift from r²SCAN in VASP, lined up by the atoms' potentials in each slab's middle, and followed to the interface along any field there.", "check_against_measurements": {"summary": "The barriers were compared with published measurements on 249 pairs, whatever face was measured and with a pair's two barriers related by its measured gap, and were 0.45 eV off for electrons and 0.53 for holes (root mean square), with the largest misses on wide gaps. Their differences between two substrates under one metal beat predicting none, though for electrons only narrowly without the gaps of over 5 eV, but those between two metals on one substrate didn't: they were 0.44 eV off against 0.38, though 70% of those measured at 0.2 eV or more had the right sign. The works were compared with those of 62 pairs, mostly from liquid drops on ceramics or glass and then raised by 28% (the median by which the solid metals' calculated surface energies exceed their liquids' measured surface tensions), and were 0.76 J/m² too high on average, most of all on nitrides, SiC and diamond, and their differences were worse than predicting none (1.04 against 0.54 J/m²). The dipole is unchecked. Where two metals' barriers were calculated to differ by 0.65 eV or more, the measured difference was typically a third of that, so a ranking of metals is the calculation's, and may not hold in real contacts. The 25 electron barriers that were calculated at 0.6 eV or less, with 1.5 eV or more for holes, were 0.5 eV too low on average. About a fifth of the library was added after this comparison: most of its magnets, ordered alloys and semimetals, every crystal of over 24 atoms, and those with Pr, Nd or a noble gas. Eleven electron barriers with those metals, seven of them Cr's, were then 0.77 eV off, or 0.43 without Cr on BN, which was 2.2 eV too low. Three more were stopped unfinished.", "properties": {"electron barrier": {"bar": "missed, with an error in a change of substrate of 0.63 eV, against a bar of 0.40 and 1.31 for predicting no change", "least_change_taken_as_resolved": "0.65 eV"}, "hole barrier": {"bar": "missed, with an error in a change of substrate of 0.80 eV, against a bar of 0.40 and 1.71 for predicting no change", "least_change_taken_as_resolved": "0.8 eV"}}, "failed": {"a barrier's change between two metals on one substrate": "an error of 0.44 eV, against a bar of 0.40 and 0.38 for predicting no change", "work of separation": "an error in a change of 1.04 J/m², against a bar of 0.45 and 0.54 for predicting no change"}}, "known_limit": "Against measurements of liquid metals on crystals with a gap, this method's works of separation did worse than predicting no change. They are those of ideal, clean faces, and can be many times the measured ones, above all on diamond, SiC and nitrides. Our DFT code often warns that a k-mesh, which is shifted off Γ, lacks the crystal's symmetry. For 107 bulk crystals with that warning, the HSE06 gaps were within 0.1 eV of VASP's. Its effect on the slabs is untested.", "warnings": ["MoO₂ is taken to have no magnetic order, and so has no spin here, whether or not r²SCAN would give it a moment.", "Nothing tests how far the two crystals would react in time, or whether this interface could be grown. Other faces, endings or oxygen contents can give very different values."], "substrate": {"formula": "CaSnO3", "space_group": "R-3", "lattice_lengths_A": [5.504, 5.504, 15.254], "face": "(0001)", "cells_in_the_ending": 1, "outer_planes_before_relaxing": "Ca, O₃ at 0.9 Å, Sn at 1.9 Å, Sn at 2.3 Å", "on_the_relaxed_bare_face": "each element's outermost atom lies at a depth of 0.0 Å for Ca, 0.6 Å for O and 1.6 Å for Sn", "hse06_gap_eV": 4.8, "r2scan_rvv10_gap_without_spin_orbit_coupling_eV": 3.74, "spin_orbit_coupling_included": true, "bare_ionisation_energy_eV": 5.34, "bare_electron_affinity_eV": 0.54}, "film": {"formula": "MoO2", "space_group": "P4_2/mnm", "lattice_lengths_A": [4.912, 4.912, 2.706], "face": "(100)", "cells_in_the_ending": 1, "outer_planes_before_relaxing": "O, Mo at 1.1 Å, O at 2.1 Å, O at 2.5 Å", "on_the_relaxed_bare_face": "each element's outermost atom lies at a depth of 0.0 Å for O and 1.3 Å for Mo", "note": "The lattice lengths are the unstrained crystal's, and the bare levels the strained film's.", "bare_work_function_eV": 6.19}, "fit": "2 cells of MoO₂(100) on 1 of CaSnO₃(0001), with [01-1] along [1-210], in 26.2 Å² and 70 atoms; the film is strained by +1.7% and −3.0% in the plane and +0.9% along its normal", "values": {"electron_barrier_eV": 3.87, "hole_barrier_eV": 0.93, "work_of_separation_J_per_m2": 0.58, "shortest_distance_across_A": 2.45, "interface_dipole_eV": 1.78}, "standard_errors": {}, "definitions": {"electron_barrier_eV": "The substrate's conduction edge less the Fermi level.", "hole_barrier_eV": "The Fermi level less the substrate's valence edge.", "work_of_separation_J_per_m2": "The energy to part the interface into two relaxed slabs, with the film still strained.", "shortest_distance_across_A": "The shortest distance between an atom of the substrate and one of the film.", "interface_dipole_eV": "How far joining raises the film's levels against the substrate's, from where a common vacuum level puts them."}, "search": ["the learned potential PET-MAD, with D3's dispersion, relaxed 32 placings, and has a work of separation of 0.73 J/m² for this one", "CaSnO₃ ends, before relaxing and in one cell of its face, in Ca, O₃ at 0.9 Å, Sn at 1.9 Å, Sn at 2.3 Å", "MoO₂ ends, before relaxing and in one cell of its face, in O, Mo at 1.1 Å, O at 2.1 Å, O at 2.5 Å"], "other_endings": [], "bonding": "shortest distance across 2.45 Å (O–Ca, the film's atom first); contacts within 1.17 times their covalent radii and 0.7 Å of both atoms' shortest: O–Ca 7.6 per nm² at 2.45–2.65 Å", "structure": {"cell_A": [[5.504, 0.0, 0.0], [-2.752, 4.766, 0.0], [0.0, 0.0, 48.0]], "symbols": "Ca O O O Sn Sn O O O Ca Ca O O O Sn Sn O O O Ca Ca O O O Sn Sn O O O Ca Ca O O O Sn Sn O O O Ca O Mo O O Mo O O Mo O O Mo O O Mo O O Mo O O Mo O O Mo O O Mo O O Mo O", "substrate_atoms": 40, "positions_from_the_learned_potential_A": [[-2.75, 4.77, 7.18], [1.07, 1.77, 7.85], [3.43, 0.04, 7.85], [3.75, 2.96, 7.85], [0.0, 3.18, 8.87], [2.75, 1.59, 9.08], [1.66, 3.0, 10.16], [-0.67, 4.7, 10.16], [-0.98, 1.83, 10.15], [-2.75, 4.76, 11.11], [-0.0, 3.18, 11.98], [3.88, 0.17, 12.92], [3.42, 3.27, 12.92], [0.96, 1.32, 12.92], [2.75, 1.59, 13.89], [0.0, 0.0, 14.27], [4.38, 1.42, 15.25], [2.09, 3.08, 15.25], [1.79, 0.26, 15.25], [-0.0, 3.18, 16.18], [2.75, 1.59, 17.07], [-1.63, 3.35, 18.01], [0.67, 1.68, 18.01], [0.96, 4.5, 18.01], [2.75, 4.77, 18.98], [0.0, 3.18, 19.36], [-1.12, 4.6, 20.33], [-0.67, 1.5, 20.33], [1.79, 3.44, 20.33], [2.75, 1.59, 21.3], [5.5, 0.0, 22.21], [1.11, 1.79, 23.05], [3.39, 0.07, 23.05], [3.74, 2.91, 23.05], [-0.0, 3.18, 24.16], [2.75, 1.59, 24.38], [1.7, 3.04, 25.35], [-0.73, 4.72, 25.36], [-0.97, 1.76, 25.34], [2.75, 4.75, 26.24], [4.27, 0.47, 40.82], [2.35, 4.13, 39.51], [-1.48, 3.5, 38.63], [1.21, 3.47, 38.19], [-0.37, 4.14, 37.05], [-0.61, 2.42, 36.05], [3.53, 0.04, 35.68], [2.36, 4.13, 34.6], [-1.51, 3.45, 33.56], [1.27, 3.48, 33.17], [-0.32, 4.02, 32.14], [-0.71, 2.4, 31.01], [3.48, 0.0, 30.52], [2.46, 4.1, 29.77], [3.23, 3.14, 28.28], [2.89, 2.85, 40.82], [3.73, 1.74, 39.51], [-0.1, 1.12, 38.63], [2.59, 1.09, 38.19], [1.0, 1.76, 37.05], [0.77, 0.04, 36.05], [2.15, 2.42, 35.68], [3.74, 1.75, 34.6], [-0.18, 1.1, 33.56], [2.55, 1.08, 33.07], [0.89, 1.85, 32.16], [0.8, 0.01, 31.1], [1.95, 2.35, 30.5], [3.67, 1.86, 29.66], [4.88, 0.79, 28.53]], "relaxed_positions_A": [[-2.75, 4.77, 7.18], [1.07, 1.77, 7.85], [3.43, 0.04, 7.85], [3.75, 2.96, 7.85], [0.0, 3.18, 8.87], [2.75, 1.59, 9.08], [1.66, 3.0, 10.16], [-0.67, 4.7, 10.16], [-0.98, 1.83, 10.15], [-2.75, 4.76, 11.11], [0.0, 3.18, 11.98], [3.88, 0.17, 12.92], [3.42, 3.27, 12.92], [0.96, 1.32, 12.92], [2.75, 1.59, 13.89], [0.0, 0.0, 14.27], [4.38, 1.42, 15.25], [2.09, 3.08, 15.25], [1.79, 0.26, 15.25], [0.0, 3.18, 16.18], [2.75, 1.59, 17.07], [-1.63, 3.35, 18.01], [0.67, 1.68, 18.01], [0.96, 4.5, 18.01], [2.75, 4.77, 18.98], [0.0, 3.18, 19.36], [-1.12, 4.6, 20.33], [-0.67, 1.5, 20.33], [1.79, 3.44, 20.33], [2.75, 1.59, 21.26], [5.51, -0.01, 22.17], [1.12, 1.77, 23.08], [3.41, 0.04, 23.08], [3.75, 2.91, 23.08], [0.01, 3.16, 24.17], [2.76, 1.57, 24.38], [1.7, 2.98, 25.39], [-0.68, 4.7, 25.4], [-0.96, 1.75, 25.35], [2.77, 4.72, 26.21], [4.24, 0.56, 40.77], [2.32, 4.22, 39.45], [-1.51, 3.59, 38.58], [1.18, 3.56, 38.14], [-0.41, 4.23, 37.0], [-0.64, 2.51, 36.0], [3.5, 0.13, 35.63], [2.33, 4.22, 34.55], [-1.54, 3.55, 33.52], [1.24, 3.59, 33.1], [-0.38, 4.08, 32.09], [-0.8, 2.42, 30.99], [3.3, -0.02, 30.36], [2.35, 4.23, 29.74], [3.27, 3.25, 28.36], [2.86, 2.94, 40.77], [3.7, 1.83, 39.45], [-0.14, 1.21, 38.58], [2.56, 1.18, 38.14], [0.97, 1.85, 37.0], [0.74, 0.13, 36.0], [2.12, 2.51, 35.63], [3.71, 1.84, 34.55], [-0.19, 1.21, 33.52], [2.52, 1.16, 32.99], [0.85, 1.95, 32.09], [0.72, 0.11, 31.08], [1.89, 2.42, 30.36], [3.64, 1.82, 29.63], [4.72, 0.78, 28.37]], "largest_force_eV_per_A": 0.068}, "run_times": ["structure search with the learned potential PET-MAD and D3 (70 atoms): 138 s on 16 vCPUs (AMD EPYC).", "r²SCAN+rVV10 potentials and edges of a bulk crystal in our DFT code (10 atoms): 6 s on 16 vCPUs (AMD EPYC).", "HSE06 band edges of a bulk crystal in our DFT code (10 atoms): 25 s on 16 vCPUs (Intel Xeon).", "r²SCAN+rVV10 relaxation of a slab in our DFT code, 3 runs (30 to 70 atoms): 31 to 489 s each on 16 vCPUs (AMD EPYC, Intel Xeon).", "r²SCAN+rVV10 single point of a slab in our DFT code, 3 runs (30 to 70 atoms): 78 to 177 s each on 16 vCPUs (Intel Xeon)."]}